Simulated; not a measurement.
{"material": "Fm-3m NiSi₂(110) on Pnma YScO₃(100)", "family": "metals on semiconductors and insulators", "design": {"substrate": "YScO3", "film": "NiSi2", "fit": 1}, "method": "One abrupt interface between two stoichiometric slabs in vacuum, at 0 K, with the film strained to the substrate. Indices are on the axes of each space group's standard setting. Each crystal was relaxed beforehand in r²SCAN+rVV10 in VASP. The learned potential PET-MAD ranked its faces and endings, and with D3 chose the arrangement, and but for magnetic metals and some other magnets set the film's thinning and inner displacements and each slab's far face, which DFT holds as they are. r²SCAN+rVV10 in our DFT code (PAW, 480 eV, dipole correction) relaxed up to 6 Å on each side of the interface, and the same atoms of each slab alone, for up to three pairs of endings. The values are those of the pair with the highest work of separation less the cost of its two cuts, which is the potential's less what the bare slabs gain in DFT. Band edges are those of the unstrained bulk crystals in HSE06, plus any spin–orbit shift from r²SCAN in VASP, lined up by the atoms' potentials in each slab's middle, and followed to the interface along any field there.", "check_against_measurements": {"summary": "The barriers were compared with published measurements on 249 pairs, whatever face was measured and with a pair's two barriers related by its measured gap, and were 0.45 eV off for electrons and 0.53 for holes (root mean square), with the largest misses on wide gaps. Their differences between two substrates under one metal beat predicting none, though for electrons only narrowly without the gaps of over 5 eV, but those between two metals on one substrate didn't: they were 0.44 eV off against 0.38, though 70% of those measured at 0.2 eV or more had the right sign. The works were compared with those of 62 pairs, mostly from liquid drops on ceramics or glass and then raised by 28% (the median by which the solid metals' calculated surface energies exceed their liquids' measured surface tensions), and were 0.76 J/m² too high on average, most of all on nitrides, SiC and diamond, and their differences were worse than predicting none (1.04 against 0.54 J/m²). The dipole is unchecked. Where two metals' barriers were calculated to differ by 0.65 eV or more, the measured difference was typically a third of that, so a ranking of metals is the calculation's, and may not hold in real contacts. The 25 electron barriers that were calculated at 0.6 eV or less, with 1.5 eV or more for holes, were 0.5 eV too low on average. About a fifth of the library was added after this comparison: most of its magnets, ordered alloys and semimetals, every crystal of over 24 atoms, and those with Pr, Nd or a noble gas. Eleven electron barriers with those metals, seven of them Cr's, were then 0.77 eV off, or 0.43 without Cr on BN, which was 2.2 eV too low. Three more were stopped unfinished.", "properties": {"electron barrier": {"bar": "missed, with an error in a change of substrate of 0.63 eV, against a bar of 0.40 and 1.31 for predicting no change", "least_change_taken_as_resolved": "0.65 eV"}, "hole barrier": {"bar": "missed, with an error in a change of substrate of 0.80 eV, against a bar of 0.40 and 1.71 for predicting no change", "least_change_taken_as_resolved": "0.8 eV"}}, "failed": {"a barrier's change between two metals on one substrate": "an error of 0.44 eV, against a bar of 0.40 and 0.38 for predicting no change", "work of separation": "an error in a change of 1.04 J/m², against a bar of 0.45 and 0.54 for predicting no change"}}, "known_limit": "Against measurements of liquid metals on crystals with a gap, this method's works of separation did worse than predicting no change. They are those of ideal, clean faces, and can be many times the measured ones, above all on diamond, SiC and nitrides.", "warnings": ["Nothing tests how far the two crystals would react in time, or whether this interface could be grown. Other faces, endings or oxygen contents can give very different values."], "substrate": {"formula": "YScO3", "space_group": "Pnma", "lattice_lengths_A": [5.715, 7.888, 5.417], "face": "(100)", "cells_in_the_ending": 1, "outer_planes_before_relaxing": "O₂, YO at 0.8 Å, Sc₂ at 1.1 Å, YO at 1.4 Å", "on_the_relaxed_bare_face": "each element's outermost atom lies at a depth of 0.0 Å for O, 0.7 Å for Y and 0.9 Å for Sc", "hse06_gap_eV": 6.3, "r2scan_rvv10_gap_without_spin_orbit_coupling_eV": 5.03, "spin_orbit_coupling_included": true, "bare_ionisation_energy_eV": 7.09, "bare_electron_affinity_eV": 0.79}, "film": {"formula": "NiSi2", "space_group": "Fm-3m", "lattice_lengths_A": [5.375, 5.375, 5.375], "face": "(110)", "cells_in_the_ending": 1, "outer_planes_before_relaxing": "NiSi₂, NiSi₂ at 1.9 Å", "on_the_relaxed_bare_face": "each element's outermost atom lies at a depth of 0.0 Å for Si and 0.1 Å for Ni", "note": "The lattice lengths are the unstrained crystal's, and the bare levels the strained film's.", "bare_work_function_eV": 4.82}, "fit": "2 cells of NiSi₂(110) on 1 of YScO₃(100), with [001] along [001], in 42.7 Å² and 112 atoms; the film is strained by +3.8% and +0.8% in the plane and −1.2% along its normal", "values": {"electron_barrier_eV": 2.11, "hole_barrier_eV": 4.19, "work_of_separation_J_per_m2": 1.66, "shortest_distance_across_A": 1.72, "interface_dipole_eV": 1.92}, "standard_errors": {}, "definitions": {"electron_barrier_eV": "The substrate's conduction edge less the Fermi level.", "hole_barrier_eV": "The Fermi level less the substrate's valence edge.", "work_of_separation_J_per_m2": "The energy to part the interface into two relaxed slabs, with the film still strained.", "shortest_distance_across_A": "The shortest distance between an atom of the substrate and one of the film.", "interface_dipole_eV": "How far joining raises the film's levels against the substrate's, from where a common vacuum level puts them."}, "search": ["the learned potential PET-MAD, with D3's dispersion, relaxed 32 placings, and has a work of separation of 1.81 J/m² for this one", "YScO₃ ends, before relaxing and in one cell of its face, in O₂, YO at 0.8 Å, Sc₂ at 1.1 Å, YO at 1.4 Å", "NiSi₂ ends, before relaxing and in one cell of its face, in NiSi₂, NiSi₂ at 1.9 Å"], "other_endings": [], "bonding": "shortest distance across 1.72 Å (Si–O, the film's atom first); contacts within 1.17 times their covalent radii and 0.7 Å of both atoms' shortest: Si–O 4.7 per nm² at 1.72 Å, Ni–Y 4.7 per nm² at 2.80–3.46 Å, Si–Sc 4.7 per nm² at 2.82 Å", "structure": {"cell_A": [[5.417, 0.0, 0.0], [0.0, 7.888, 0.0], [0.0, 0.0, 46.08]], "symbols": "O O Y O Sc Sc O Y O O O O Y O Sc Sc O Y O O O O Y O Sc Sc O Y O O O O Y O Sc Sc O Y O O O O Y O Sc Sc O Y O O O O Y O Sc Sc O Y O O O O Y O Sc Sc O Y O O Ni Si Si Ni Si Si Ni Si Si Ni Si Si Ni Si Si Ni Si Si Ni Si Si Ni Si Si Ni Si Si Ni Si Si Ni Si Si Ni Si Si Ni Si Si Ni Si Si", "substrate_atoms": 70, "positions_from_the_learned_potential_A": [[3.43, 3.81, 7.14], [3.43, 0.14, 7.14], [2.8, 5.92, 7.81], [0.57, 1.97, 7.58], [5.25, 0.12, 7.99], [5.25, 3.83, 7.99], [4.91, 5.92, 8.15], [2.65, 1.98, 8.15], [1.57, 4.49, 9.09], [1.57, 7.35, 9.09], [4.4, 3.44, 9.74], [4.4, 0.51, 9.74], [0.15, 5.92, 10.41], [1.99, 1.97, 10.42], [2.67, 0.02, 10.78], [2.67, 3.92, 10.78], [3.39, 5.92, 11.02], [5.3, 1.97, 11.17], [1.04, 4.48, 11.92], [1.05, 7.35, 11.92], [3.73, 3.41, 12.53], [3.73, 0.53, 12.53], [2.61, 5.92, 13.27], [0.7, 1.97, 13.31], [0.0, 0.0, 13.64], [0.0, 3.94, 13.64], [4.71, 5.92, 13.96], [2.81, 1.97, 14.0], [1.68, 4.48, 14.74], [1.68, 7.36, 14.74], [4.39, 3.41, 15.39], [4.39, 0.53, 15.39], [0.1, 5.92, 16.13], [2.01, 1.97, 16.17], [2.71, 0.0, 16.49], [2.71, 3.94, 16.49], [3.41, 5.92, 16.82], [5.31, 1.97, 16.86], [1.03, 4.48, 17.6], [1.03, 7.36, 17.6], [3.73, 3.41, 18.25], [3.73, 0.53, 18.25], [2.61, 5.92, 18.99], [0.7, 1.97, 19.02], [0.0, 0.0, 19.35], [0.0, 3.94, 19.35], [4.71, 5.92, 19.68], [2.81, 1.97, 19.71], [1.68, 4.48, 20.45], [1.68, 7.36, 20.45], [4.4, 3.41, 21.11], [4.4, 0.53, 21.11], [0.11, 5.92, 21.84], [2.02, 1.97, 21.93], [2.72, 7.88, 22.16], [2.72, 3.95, 22.17], [3.39, 5.92, 22.49], [5.3, 1.97, 22.56], [1.07, 4.47, 23.33], [1.07, 7.36, 23.33], [3.76, 3.43, 23.94], [3.76, 0.51, 23.95], [2.63, 5.92, 24.62], [0.56, 1.97, 24.76], [5.4, 7.81, 25.05], [5.4, 4.02, 25.05], [4.73, 5.91, 25.12], [2.66, 1.97, 25.22], [1.87, 4.22, 26.01], [1.86, 7.61, 26.02], [3.46, 1.99, 38.83], [4.86, 3.96, 38.94], [2.05, 3.96, 38.94], [0.75, 3.95, 36.92], [2.06, 1.98, 37.07], [4.86, 1.98, 37.08], [3.46, 1.97, 35.17], [4.76, 3.95, 35.15], [2.16, 3.95, 35.15], [0.75, 3.94, 33.3], [2.08, 1.97, 33.3], [4.85, 1.97, 33.3], [3.47, 1.97, 31.47], [4.77, 3.95, 31.44], [2.13, 3.94, 31.43], [0.75, 3.94, 29.57], [1.98, 1.98, 29.67], [4.83, 1.98, 29.58], [3.33, 1.98, 27.93], [4.64, 3.88, 27.79], [2.19, 3.98, 27.68], [3.46, 5.94, 38.83], [4.86, 0.02, 38.94], [2.05, 0.02, 38.94], [0.75, 0.0, 36.92], [2.06, 5.92, 37.07], [4.86, 5.92, 37.08], [3.46, 5.92, 35.17], [4.76, 0.0, 35.15], [2.16, 0.0, 35.15], [0.75, 7.89, 33.3], [2.08, 5.91, 33.3], [4.85, 5.91, 33.3], [3.45, 5.92, 31.43], [4.77, 7.88, 31.44], [2.13, 0.0, 31.42], [0.75, 0.01, 29.57], [2.02, 5.92, 29.56], [4.9, 5.92, 29.61], [3.51, 5.92, 27.94], [4.64, 0.08, 27.79], [2.19, 7.86, 27.68]], "relaxed_positions_A": [[3.43, 3.81, 7.14], [3.43, 0.14, 7.14], [2.8, 5.92, 7.81], [0.57, 1.97, 7.58], [5.25, 0.12, 7.99], [5.25, 3.83, 7.99], [4.91, 5.92, 8.15], [2.65, 1.98, 8.15], [1.57, 4.49, 9.09], [1.57, 7.35, 9.09], [4.4, 3.44, 9.74], [4.4, 0.51, 9.74], [0.15, 5.92, 10.41], [1.99, 1.97, 10.42], [2.67, 0.02, 10.78], [2.67, 3.92, 10.78], [3.39, 5.92, 11.02], [5.3, 1.97, 11.17], [1.04, 4.48, 11.92], [1.05, 7.35, 11.92], [3.73, 3.41, 12.53], [3.73, 0.53, 12.53], [2.61, 5.92, 13.27], [0.7, 1.97, 13.31], [0.0, 0.0, 13.64], [0.0, 3.94, 13.64], [4.71, 5.92, 13.96], [2.81, 1.97, 14.0], [1.68, 4.48, 14.74], [1.68, 7.36, 14.74], [4.39, 3.41, 15.39], [4.39, 0.53, 15.39], [0.1, 5.92, 16.13], [2.01, 1.97, 16.17], [2.71, 0.0, 16.49], [2.71, 3.94, 16.49], [3.41, 5.92, 16.82], [5.31, 1.97, 16.86], [1.03, 4.48, 17.6], [1.03, 7.36, 17.6], [3.73, 3.41, 18.25], [3.73, 0.53, 18.25], [2.61, 5.92, 18.99], [0.7, 1.97, 19.02], [0.0, 0.0, 19.35], [0.0, 3.94, 19.35], [4.71, 5.92, 19.68], [2.81, 1.97, 19.71], [1.68, 4.48, 20.45], [1.68, 7.36, 20.45], [4.39, 3.41, 21.09], [4.39, 0.54, 21.09], [0.11, 5.92, 21.87], [2.02, 1.97, 21.91], [2.72, 7.89, 22.17], [2.72, 3.95, 22.17], [3.39, 5.92, 22.46], [5.3, 1.97, 22.59], [1.08, 4.46, 23.32], [1.08, 7.37, 23.32], [3.77, 3.43, 23.93], [3.77, 0.51, 23.93], [2.63, 5.92, 24.62], [0.54, 1.97, 24.76], [5.4, 7.81, 25.06], [5.4, 4.02, 25.06], [4.75, 5.92, 25.04], [2.64, 1.97, 25.21], [1.88, 4.22, 26.0], [1.88, 7.61, 26.0], [3.46, 2.0, 38.89], [4.86, 3.96, 39.0], [2.06, 3.96, 39.01], [0.75, 3.95, 36.99], [2.06, 1.98, 37.14], [4.86, 1.98, 37.14], [3.47, 1.98, 35.23], [4.77, 3.95, 35.22], [2.16, 3.95, 35.22], [0.76, 3.94, 33.36], [2.08, 1.97, 33.37], [4.85, 1.97, 33.37], [3.49, 1.97, 31.54], [4.79, 3.95, 31.47], [2.13, 3.93, 31.47], [0.76, 3.92, 29.6], [2.04, 1.97, 29.7], [4.81, 1.97, 29.59], [3.34, 1.97, 27.92], [4.66, 3.89, 27.79], [2.2, 3.96, 27.67], [3.46, 5.94, 38.89], [4.86, 0.02, 39.0], [2.06, 0.02, 39.01], [0.75, 0.01, 36.99], [2.06, 5.92, 37.14], [4.86, 5.92, 37.14], [3.47, 5.92, 35.23], [4.77, 0.0, 35.22], [2.16, 0.0, 35.22], [0.76, 7.89, 33.36], [2.08, 5.92, 33.37], [4.85, 5.92, 33.37], [3.44, 5.92, 31.47], [4.79, 7.88, 31.47], [2.13, 0.02, 31.47], [0.76, 0.03, 29.6], [2.01, 5.92, 29.56], [4.92, 5.92, 29.65], [3.51, 5.92, 27.97], [4.66, 0.06, 27.79], [2.2, 7.88, 27.67]], "largest_force_eV_per_A": 0.011}, "run_times": ["structure search with the learned potential PET-MAD and D3 (112 atoms): 192 s on 16 vCPUs (Intel Xeon).", "r²SCAN+rVV10 potentials and edges of a bulk crystal in our DFT code (20 atoms): 13 s on 16 vCPUs (AMD EPYC).", "HSE06 band edges of a bulk crystal in our DFT code (20 atoms): 14 s on 60 vCPUs (AMD EPYC).", "r²SCAN+rVV10 relaxation of a slab in our DFT code, 3 runs (42 to 112 atoms): 35 to 330 s each on 16 vCPUs (AMD EPYC, Intel Xeon).", "r²SCAN+rVV10 single point of a slab in our DFT code, 3 runs (42 to 112 atoms): 53 to 230 s each on 16 vCPUs (AMD EPYC, Intel Xeon)."]}